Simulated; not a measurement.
{"subject": "Diffusion of O as an interstitial along the (101) twin boundary of NiSi (MnP type)", "series": ["Interstitials diffusing along the (101) twin boundary of NiSi (MnP type), in which the moving element changes", "Diffusion of O as an interstitial along grain boundaries of NiSi (MnP type), in which the boundary changes"], "method": "Plane-wave PAW r²SCAN, at a cutoff of 540 eV, with no spin–orbit coupling, zero-point energy, tunnelling or entropy. The periodic cell has 224 sites and one defect, 10.1 Å from its images. Its size is fixed, as are the atoms at its second boundary, 13.3 Å away. The perfect crystal's cell has 96 sites, and meshes that are about as dense. A learned potential proposed the defect's forms and the hops between them, some of several atoms at once, within about 4.5 Å of the boundary. An optimiser of ours then relaxed on r²SCAN's forces the forms that might be lowest, and the forms and saddles of the lowest routes, aiming at 0.03 eV/Å, on 4 k-points and with a Gaussian smearing of 0.25 eV. Those runs had no spin. For some lesser hop it found only a path that stays under the route's top, and no saddle. Hops in which atoms pass from site to site in a ring round the cell, or that take an antisite about half its width from the rest of the defect, were left out. Each relaxed hop was traced from end to end, in steps that move no atom by more than about 1 Å, so a short one may have no points but its ends and its top. No frequencies were calculated. Each energy is a single point on 21 k-points, with a search for lower electronic states, extrapolated from a smearing of 0.15 eV. There the program solves a few k-points and interpolates to the rest, and the search's trials take a coarser mesh. The other methods are such single points on r²SCAN's deciding structures, on 21 k-points, scaled to their own volume of NiSi: PBEsol (510 eV, lengths × 0.9978) and RPBE (510 eV, lengths × 1.0162). Lengths, charges and moments are r²SCAN's. A route is a chain of hops that carries O on without end, at least partly along the named direction, and its migration barrier is its highest point over that defect's lowest form. Each migration barrier counts from the lowest state in its own cell, so where the boundary binds the mover it can have a higher one than the crystal and still carry more.", "known_errors": "In random cases without a gap, a second search, twice as hard and on another potential, changed the easiest direction's value by 0.03 eV on average (2% of the mean value), and by over 0.1 eV in 4 of 32, and the other direction's by 0.02 eV on average (1% of the mean value), and by over 0.1 eV in 3 of 32. In tests, mostly of metals' grain boundaries, a new search in a cell of about twice the area changed the easiest direction's value by 0.15 eV on average (8% of the mean value), and by over 0.1 eV in 7 of 12, and the other direction's by 0.13 eV on average (6% of the mean value), and by over 0.1 eV in 3 of 11. One ordered boundary or interface at 0 K isn't a real one, which is more disordered and has many routes.", "lab_check": "Too few measurements could be compared to pass or fail our migration barriers in conducting compounds. The mean error of r²SCAN was 1.56 eV for 3 loosely measured activation energies of guests in films of TiN (205% of their size, with all of ours too high). Such measurements disagree widely, and a film may have open gaps between its grains.", "clean_boundary": {"method": "r²SCAN", "crystal": "MnP type", "disorientation_deg": 85.01, "energy_J_m2": 0.573, "excess_volume_A": 0.15, "roomiest_hole_radius_A": 2.06, "roomiest_hole_radius_in_the_bulk_A": 1.93, "repeat_in_coincidence_cells": 2, "found_by": "A search of 978 trials on interatomic potentials, ranked by the learned PET-MAD, varied the grains' slide, the boundary's number of atoms and its repeat, at the crystal's composition. r²SCAN relaxed the lowest candidates, and this is the lowest of those that ended soundly, or the simplest that ties with it."}, "doubts": ["Some of these results are doubtful; see the notes after them."], "in_the_perfect_crystal": [{"defect": "O as an interstitial", "searched": {"PET-MAD": {"starts": 41, "forms": 6, "paths": 55}, "r²SCAN": {"forms": 3, "paths": 2}}, "forms": [{"form": "A", "O": {"neighbours_A": {"Si": [1.73, 1.8, 1.8]}, "next_atom_beyond_those_A": 2.67, "Voronoi_volume_A3": 10.6, "Bader_charge_e": -1.77}, "atoms_between_sites": ["Ni", "O"], "host_atoms_well_off_their_sites": 1, "over_the_lowest_form_eV": {"r²SCAN": 0.0}}, {"form": "B", "O": {"neighbours_A": {"Si": [1.64, 2.3], "Ni": [1.93, 2.01, 2.01]}, "next_atom_beyond_those_A": 2.89, "Voronoi_volume_A3": 9.5, "Bader_charge_e": -1.47}, "over_the_lowest_form_eV": {"r²SCAN": 0.08}}, {"form": "C", "O": {"neighbours_A": {"Si": [1.65, 1.7], "Ni": [1.85]}, "next_atom_beyond_those_A": 2.58, "Voronoi_volume_A3": 9.8, "Bader_charge_e": -1.65}, "over_the_lowest_form_eV": {"r²SCAN": 0.2}}], "main_hops": [{"hop": 1, "between_forms": ["C", "C"], "atoms_that_move_A": [["O", 1.31]], "O_at_the_top": {"neighbours_A": {"Si": [1.72, 1.73, 2.06], "Ni": [1.92]}, "next_atom_beyond_those_A": 2.68, "Voronoi_volume_A3": 9.4, "Bader_charge_e": -1.7}, "top_over_its_two_ends_eV": {"r²SCAN": [0.13, 0.13]}, "top_over_the_lowest_form_eV": {"r²SCAN": 0.33}}, {"hop": 2, "between_forms": ["C", "C"], "atoms_that_move_A": [["O", 0.9]], "O_at_the_top": {"neighbours_A": {"Si": [1.65, 1.65], "Ni": [2.1, 2.11]}, "next_atom_beyond_those_A": 2.78, "Voronoi_volume_A3": 9.6, "Bader_charge_e": -1.68}, "top_over_its_two_ends_eV": {"r²SCAN": [0.36, 0.36]}, "top_over_the_lowest_form_eV": {"r²SCAN": 0.56}}], "lowest_route_in_any_direction": {"hops_in_a_repeat": 4, "repeat_A": 3.35, "highest_hop": 2, "migration_barrier_eV": {"r²SCAN": 0.56, "PBEsol": 0.55, "RPBE": 0.5}}}], "at_the_boundary": [{"defect": "O as an interstitial", "searched": {"PET-MAD": {"starts": 142, "forms": 110, "paths": 546}, "r²SCAN": {"forms": 18, "paths": 15, "further_tops_looked_at": 26}}, "forms": [{"form": "A", "O": {"height_A": 1.29, "neighbours_A": {"Si": [1.8, 1.8, 1.8]}, "next_atom_beyond_those_A": 2.86, "Voronoi_volume_A3": 12.1, "Bader_charge_e": -1.76}, "atoms_between_sites": ["Ni", "O", "Si", "Si"], "host_atoms_well_off_their_sites": 3, "over_the_lowest_form_eV": {"r²SCAN": 0.0}}, {"form": "B", "O": {"height_A": 1.32, "neighbours_A": {"Si": [1.8, 1.81, 1.81]}, "next_atom_beyond_those_A": 2.85, "Voronoi_volume_A3": 12.2, "Bader_charge_e": -1.76}, "atoms_between_sites": ["Ni", "O", "Si"], "host_atoms_well_off_their_sites": 2, "over_the_lowest_form_eV": {"r²SCAN": 0.6}}, {"form": "C", "O": {"height_A": 0.6, "neighbours_A": {"Si": [1.66]}, "next_atom_beyond_those_A": 2.0, "Voronoi_volume_A3": 10.9, "Bader_charge_e": -1.38}, "over_the_lowest_form_eV": {"r²SCAN": 0.82}}, {"form": "D", "O": {"height_A": 0.42, "neighbours_A": {"Si": [1.71], "Ni": [2.0, 2.05, 2.05]}, "next_atom_beyond_those_A": 2.81, "Voronoi_volume_A3": 10.4, "Bader_charge_e": -1.39}, "over_the_lowest_form_eV": {"r²SCAN": 0.98}}, {"form": "E", "O": {"height_A": 0.42, "neighbours_A": {"Si": [1.71], "Ni": [2.0, 2.05, 2.05]}, "next_atom_beyond_those_A": 2.81, "Voronoi_volume_A3": 10.4, "Bader_charge_e": -1.39}, "atoms_between_sites": ["O", "Si"], "host_atoms_well_off_their_sites": 1, "over_the_lowest_form_eV": {"r²SCAN": 0.98}}, {"form": "F", "O": {"height_A": 1.03, "neighbours_A": {"Si": [1.71, 1.71], "Ni": [1.85]}, "next_atom_beyond_those_A": 2.38, "Voronoi_volume_A3": 10.8, "Bader_charge_e": -1.63}, "over_the_lowest_form_eV": {"r²SCAN": 1.03}}, {"form": "G", "O": {"height_A": 0.55, "neighbours_A": {"Si": [1.75, 1.78], "Ni": [2.07, 2.08]}, "next_atom_beyond_those_A": 2.68, "Voronoi_volume_A3": 11.0, "Bader_charge_e": -1.56}, "over_the_lowest_form_eV": {"r²SCAN": 1.18}}, {"form": "H", "O": {"height_A": 0.56, "neighbours_A": {"Si": [1.75, 1.78], "Ni": [2.06, 2.09]}, "next_atom_beyond_those_A": 2.67, "Voronoi_volume_A3": 10.9, "Bader_charge_e": -1.56}, "atoms_between_sites": ["O", "Si"], "host_atoms_well_off_their_sites": 1, "over_the_lowest_form_eV": {"r²SCAN": 1.18}}, {"form": "I", "O": {"height_A": 0.9, "neighbours_A": {"Si": [1.67, 1.83], "Ni": [1.88, 2.04]}, "next_atom_beyond_those_A": 2.79, "Voronoi_volume_A3": 10.0, "Bader_charge_e": -1.62}, "over_the_lowest_form_eV": {"r²SCAN": 1.36}}, {"form": "J", "O": {"height_A": 0.89, "neighbours_A": {"Si": [1.67, 1.83], "Ni": [1.88, 2.05]}, "next_atom_beyond_those_A": 2.78, "Voronoi_volume_A3": 10.0, "Bader_charge_e": -1.62}, "atoms_between_sites": ["Ni", "O", "Si"], "host_atoms_well_off_their_sites": 2, "over_the_lowest_form_eV": {"r²SCAN": 1.36}}, {"form": "K", "O": {"height_A": 0.99, "neighbours_A": {"Si": [1.61], "Ni": [1.84, 1.91]}, "next_atom_beyond_those_A": 2.85, "Voronoi_volume_A3": 11.5, "Bader_charge_e": -1.45}, "atoms_between_sites": ["Ni", "O"], "host_atoms_well_off_their_sites": 1, "over_the_lowest_form_eV": {"r²SCAN": 1.46}}], "main_hops": [{"hop": 1, "between_forms": ["B", "A"], "atoms_that_move_A": [["Si", 1.75]], "Si_at_the_top": {"height_A": 0.22, "neighbours_A": {"O": [1.77]}, "next_atom_beyond_those_A": 2.25, "Voronoi_volume_A3": 13.0, "Bader_charge_e": 1.0}, "top_over_its_two_ends_eV": {"r²SCAN": [0.45, 1.05]}, "top_over_the_lowest_form_eV": {"r²SCAN": 1.05}}, {"hop": 2, "between_forms": ["B", "F"], "atoms_that_move_A": [["Ni", 1.86], ["Si", 1.16]], "Ni_at_the_top": {"height_A": 1.69, "neighbours_A": {"O": [2.05], "Si": [2.15, 2.15, 2.33], "Ni": [2.53, 2.54, 2.54]}, "next_atom_beyond_those_A": 2.98, "Voronoi_volume_A3": 11.7, "Bader_charge_e": -0.3}, "top_over_its_two_ends_eV": {"r²SCAN": [0.63, 0.21]}, "top_over_the_lowest_form_eV": {"r²SCAN": 1.23}}, {"hop": 3, "between_forms": ["J", "E"], "atoms_that_move_A": [["O", 1.69]], "O_at_the_top": {"height_A": 0.64, "neighbours_A": {"Si": [1.7, 1.78], "Ni": [1.86]}, "next_atom_beyond_those_A": 2.44, "Voronoi_volume_A3": 10.4, "Bader_charge_e": -1.61}, "top_over_its_two_ends_eV": {"r²SCAN": [0.12, 0.5]}, "top_over_the_lowest_form_eV": {"r²SCAN": 1.48}}, {"hop": 4, "between_forms": ["H", "I"], "atoms_that_move_A": [["Si", 1.19], ["O", 1.09]], "O_at_the_top": {"height_A": 0.64, "neighbours_A": {"Si": [1.7, 1.78], "Ni": [1.86]}, "next_atom_beyond_those_A": 2.45, "Voronoi_volume_A3": 10.4, "Bader_charge_e": -1.61}, "top_over_its_two_ends_eV": {"r²SCAN": [0.3, 0.12]}, "top_over_the_lowest_form_eV": {"r²SCAN": 1.48}}, {"hop": 5, "between_forms": ["K", "G"], "atoms_that_move_A": [["O", 1.29]], "O_at_the_top": {"height_A": 0.64, "neighbours_A": {"Si": [1.7, 1.78], "Ni": [1.86]}, "next_atom_beyond_those_A": 2.46, "Voronoi_volume_A3": 10.4, "Bader_charge_e": -1.61}, "top_over_its_two_ends_eV": {"r²SCAN": [0.03, 0.3]}, "top_over_the_lowest_form_eV": {"r²SCAN": 1.48}}, {"hop": 6, "between_forms": ["J", "I"], "atoms_that_move_A": [["O", 1.23], ["Ni", 1.06]], "O_at_the_top": {"height_A": 1.06, "neighbours_A": {"Si": [1.62], "Ni": [1.86, 1.89]}, "next_atom_beyond_those_A": 2.29, "Voronoi_volume_A3": 10.9, "Bader_charge_e": -1.48}, "top_over_its_two_ends_eV": {"r²SCAN": [0.13, 0.13]}, "top_over_the_lowest_form_eV": {"r²SCAN": 1.49}}, {"hop": 7, "between_forms": ["F", "C"], "atoms_that_move_A": [["O", 1.96]], "O_at_the_top": {"height_A": 0.38, "neighbours_A": {"Si": [1.67], "Ni": [1.85]}, "next_atom_beyond_those_A": 2.15, "Voronoi_volume_A3": 10.7, "Bader_charge_e": -1.45}, "top_over_its_two_ends_eV": {"r²SCAN": [0.66, 0.87]}, "top_over_the_lowest_form_eV": {"r²SCAN": 1.69}}, {"hop": 8, "between_forms": ["A", "D"], "atoms_that_move_A": [["O", 2.11], ["Ni", 2.08], ["Si", 1.02], ["Si", 0.92]], "O_at_the_top": {"height_A": 1.09, "neighbours_A": {"Si": [1.81, 1.82, 1.82], "Ni": [2.21]}, "next_atom_beyond_those_A": 2.84, "Voronoi_volume_A3": 10.8, "Bader_charge_e": -1.73}, "top_over_its_two_ends_eV": {"r²SCAN": [1.74, 0.76]}, "top_over_the_lowest_form_eV": {"r²SCAN": 1.74}}], "lowest_route_along_[010]": {"hops_in_a_repeat": 8, "repeat_A": {"[010]": 6.69, "[-101]": 0.0}, "highest_hop": 6, "migration_barrier_eV": {"r²SCAN": 1.49, "PBEsol": 1.4, "RPBE": 1.33}}, "lowest_route_along_[-101]": {"hops_in_a_repeat": 10, "repeat_A": {"[010]": 0.0, "[-101]": 7.56}, "highest_hop": 8, "migration_barrier_eV": {"r²SCAN": 1.74, "PBEsol": 1.56, "RPBE": 1.5}}}], "result": {"in the perfect crystal": {"migration_barrier_eV": {"r²SCAN": 0.56, "PBEsol": 0.55, "RPBE": 0.5}}, "along [010]": {"migration_barrier_eV": {"r²SCAN": 1.49, "PBEsol": 1.4, "RPBE": 1.33}}, "along [-101]": {"migration_barrier_eV": {"r²SCAN": 1.74, "PBEsol": 1.56, "RPBE": 1.5}}, "segregation_energy_eV_negative_if_bound": {"r²SCAN": -1.93, "PBEsol": -1.74, "RPBE": -1.71}, "easiest_top_over_the_lowest_state_in_the_perfect_crystal_eV": {"r²SCAN": -0.44, "PBEsol": -0.34, "RPBE": -0.38}, "easiest_direction_less_the_perfect_crystal_eV": {"r²SCAN": 0.93, "PBEsol": 0.85, "RPBE": 0.82}, "agreement": "The methods agree on the sign. In r²SCAN, PBEsol and RPBE the migration barrier is higher along the boundary. They span 0.11 eV, or 12% of the largest.", "with_the_segregation_energy_counted": {"about": "That difference plus the segregation energy is the change in the activation energy of the flux that this defect carries, while it's dilute and in equilibrium with the perfect crystal. A strongly bound one soon fills its sites, and then gains less. Another defect may carry more.", "easiest_direction_less_the_perfect_crystal_eV": {"r²SCAN": -1.01, "PBEsol": -0.89, "RPBE": -0.89}, "agreement": "The methods agree on the sign. In r²SCAN, PBEsol and RPBE that flux has a lower activation energy along the boundary. They span 0.12 eV, or 12% of the largest."}, "log10_rates": {"about": "The common logarithm of (kT/h) exp(−E/kT), per second, with that migration barrier as E. The prefactor is assumed, and entropies and correlation are left out, so it may be off by a few powers of ten. It's for a defect that is already there.", "at_100_C": {"easiest direction": {"r²SCAN": -7.2, "PBEsol": -6.0, "RPBE": -5.1, "spread": 2.1}, "perfect crystal": {"r²SCAN": 5.3, "PBEsol": 5.5, "RPBE": 6.1, "spread": 0.8}}, "at_400_C": {"easiest direction": {"r²SCAN": 2.0, "PBEsol": 2.7, "RPBE": 3.2, "spread": 1.2}, "perfect crystal": {"r²SCAN": 9.0, "PBEsol": 9.0, "RPBE": 9.4, "spread": 0.4}}}}, "structures": {"of": "O as an interstitial, at the boundary, relaxed in r²SCAN", "cell_A": [[6.6893, 7.5588, 0.0], [-6.6893, 7.5588, 0.0], [0.0, 0.0, 26.6576]], "boundary_at_z_A": 13.33, "symbols": "Si Si Ni Ni Ni Ni Ni Si Si Ni Ni Si Si Ni Ni Ni Ni Ni Si Si Si Si Ni Ni Ni Ni Ni Si Si Ni Ni Si Si Ni Ni Ni Ni Ni Si Si Si Si Si Si Si Si Ni Ni Ni Ni Ni Ni Ni Ni Si Si Si Si Si Si Si Si Ni Ni Ni Ni Ni Ni Ni Ni Si Si Si Si Si Si Ni Si Si Ni Ni Ni Ni Ni Si Si Si Si Ni Ni Ni Ni Ni Si Si Ni Si Si Si Si Si Si Ni Ni Ni Ni Ni Ni Ni Ni Si Si Si Si Si Si Si Si Ni Ni Ni Ni Ni Ni Ni Ni Si Si Si Si Si Si Si Si Si Si Si Si Ni Ni Ni Ni Ni Ni Ni Ni Si Si Si Si Si Si Si Si Ni Ni Ni Ni Ni Ni Ni Ni Si Si Si Si Si Si Ni Si Si Ni Ni Ni Ni Ni Si Si Si Si Ni Ni Ni Ni Ni Si Si Ni Si Si Si Si Si Si Ni Ni Ni Ni Ni Ni Ni Ni Si Si Si Si Si Si Si Si Ni Ni Ni Ni Ni Ni Ni Ni Si Si Si Si Si Si O", "lowest_form_A": [[2.51, 5.13, 0.21], [5.85, 4.46, 0.3], [0.57, 6.38, 0.34], [4.44, 6.38, 0.34], [0.96, 4.14, 1.7], [4.05, 4.14, 1.7], [2.51, 0.21, 1.78], [0.84, 1.82, 1.82], [4.18, 1.82, 1.82], [5.85, 0.26, 1.91], [5.85, 4.04, 24.75], [0.84, 5.6, 24.84], [4.18, 5.6, 24.84], [2.51, 3.99, 24.88], [0.96, 0.36, 24.96], [4.05, 0.36, 24.96], [4.44, 2.61, 26.31], [0.57, 2.6, 26.31], [5.85, 0.68, 26.36], [2.51, 1.35, 26.45], [2.51, 12.69, 0.21], [5.85, 12.02, 0.3], [0.57, 13.94, 0.34], [4.44, 13.94, 0.34], [0.96, 11.7, 1.7], [4.05, 11.7, 1.7], [2.51, 7.77, 1.78], [0.84, 9.38, 1.82], [4.18, 9.38, 1.82], [5.85, 7.82, 1.91], [5.85, 11.6, 24.75], [0.84, 13.16, 24.84], [4.18, 13.16, 24.84], [2.51, 11.55, 24.88], [0.96, 7.92, 24.96], [4.05, 7.92, 24.96], [4.44, 10.16, 26.31], [0.57, 10.16, 26.31], [5.85, 8.24, 26.36], [2.51, 8.91, 26.45], [0.83, 6.3, 2.58], [4.18, 6.3, 2.58], [5.85, 4.37, 3.19], [2.51, 4.41, 3.31], [2.51, 1.31, 3.82], [5.85, 1.32, 3.87], [0.82, 2.87, 4.01], [4.18, 2.88, 4.02], [2.5, 6.61, 4.13], [5.85, 6.58, 4.14], [4.17, 0.68, 5.44], [0.86, 0.67, 5.45], [5.86, 4.38, 5.5], [2.5, 4.39, 5.54], [4.18, 5.95, 5.68], [0.82, 5.96, 5.68], [4.18, 2.89, 6.3], [0.8, 2.87, 6.26], [5.84, 0.96, 7.02], [2.52, 0.97, 7.03], [5.87, 5.44, 7.64], [2.49, 5.44, 7.65], [4.18, 6.99, 7.78], [0.78, 7.0, 7.8], [5.91, 3.18, 7.82], [2.44, 3.18, 7.83], [0.78, 4.77, 9.15], [4.18, 4.8, 9.24], [5.78, 0.98, 9.32], [2.57, 0.98, 9.32], [0.84, 2.48, 9.42], [4.18, 2.58, 9.19], [4.18, 7.07, 10.02], [0.75, 6.99, 10.08], [6.01, 5.04, 10.74], [2.35, 5.04, 10.74], [0.87, 3.49, 11.41], [5.79, 1.91, 11.59], [2.56, 1.91, 11.59], [4.18, 5.58, 11.78], [5.91, 7.29, 11.57], [2.45, 7.29, 11.57], [2.09, 4.92, 13.06], [6.26, 4.92, 13.06], [0.78, 6.85, 13.06], [4.18, 7.38, 13.1], [4.18, 3.87, 13.28], [0.89, 3.0, 13.62], [6.19, 1.07, 13.69], [2.17, 1.07, 13.69], [5.66, 3.43, 15.02], [2.7, 3.42, 15.02], [4.18, 7.33, 15.28], [2.55, 5.73, 15.22], [5.81, 5.73, 15.22], [0.86, 7.28, 15.27], [2.52, 1.25, 15.88], [5.84, 1.25, 15.88], [0.89, 3.18, 16.55], [4.18, 3.12, 16.68], [4.18, 6.23, 17.27], [0.85, 6.24, 17.24], [5.85, 4.66, 17.4], [2.51, 4.66, 17.4], [4.18, 0.92, 17.48], [0.87, 0.97, 17.49], [2.5, 6.9, 18.82], [5.86, 6.9, 18.83], [0.85, 3.18, 18.86], [4.18, 3.18, 18.9], [2.52, 1.59, 19.03], [5.84, 1.58, 19.05], [2.51, 4.7, 19.66], [5.85, 4.69, 19.67], [0.82, 6.62, 20.38], [4.18, 6.62, 20.38], [0.84, 2.15, 20.98], [4.18, 2.15, 21.0], [2.51, 0.56, 21.13], [5.85, 0.57, 21.17], [0.84, 4.42, 21.22], [4.18, 4.42, 21.22], [5.85, 2.79, 22.53], [2.51, 2.82, 22.53], [0.83, 6.64, 22.64], [4.18, 6.64, 22.64], [5.86, 5.08, 22.78], [2.5, 5.08, 22.84], [2.51, 0.62, 23.35], [5.85, 0.58, 23.47], [0.83, 2.52, 24.08], [4.18, 2.52, 24.08], [0.83, 13.86, 2.58], [4.18, 13.87, 2.58], [5.85, 11.93, 3.18], [2.51, 11.97, 3.3], [2.51, 8.86, 3.83], [5.85, 8.86, 3.88], [0.83, 10.43, 4.01], [4.18, 10.43, 4.01], [2.51, 14.18, 4.12], [5.85, 14.14, 4.13], [4.18, 8.21, 5.45], [0.82, 8.22, 5.44], [5.84, 11.93, 5.48], [2.52, 11.93, 5.52], [4.18, 13.53, 5.66], [0.85, 13.52, 5.68], [4.18, 10.41, 6.27], [0.86, 10.42, 6.26], [5.87, 8.48, 7.0], [2.5, 8.49, 7.0], [5.83, 12.95, 7.6], [2.53, 12.96, 7.62], [4.18, 14.56, 7.77], [0.88, 14.56, 7.8], [5.84, 10.68, 7.85], [2.52, 10.68, 7.85], [0.88, 12.33, 9.15], [4.18, 12.28, 9.17], [5.88, 8.48, 9.26], [2.48, 8.48, 9.26], [0.82, 10.04, 9.42], [4.18, 10.01, 9.46], [4.18, 14.46, 9.99], [0.92, 14.55, 10.08], [5.85, 12.58, 10.75], [2.5, 12.58, 10.75], [0.8, 11.05, 11.41], [5.87, 9.54, 11.48], [2.49, 9.55, 11.48], [4.18, 11.12, 11.47], [5.68, 14.74, 11.63], [2.68, 14.74, 11.62], [2.29, 12.45, 12.99], [6.07, 12.45, 12.99], [0.89, 14.41, 13.06], [4.18, 13.9, 13.18], [4.18, 10.34, 13.55], [0.78, 10.57, 13.62], [6.01, 8.73, 13.69], [2.35, 8.74, 13.69], [5.8, 10.96, 15.06], [2.56, 10.96, 15.07], [4.18, 14.86, 15.19], [2.5, 13.28, 15.17], [5.86, 13.28, 15.17], [0.8, 14.83, 15.27], [2.48, 8.83, 15.96], [5.88, 8.82, 15.96], [0.78, 10.74, 16.55], [4.18, 10.72, 16.63], [4.18, 13.77, 17.2], [0.82, 13.8, 17.24], [5.88, 12.22, 17.37], [2.48, 12.22, 17.37], [4.18, 8.51, 17.5], [0.8, 8.53, 17.49], [2.51, 14.44, 18.8], [5.85, 14.44, 18.8], [0.82, 10.74, 18.86], [4.18, 10.74, 18.87], [2.49, 9.17, 19.02], [5.86, 9.16, 19.03], [2.5, 12.24, 19.64], [5.86, 12.24, 19.64], [0.84, 14.18, 20.38], [4.18, 14.17, 20.37], [0.83, 9.72, 20.98], [4.18, 9.71, 20.98], [2.5, 8.13, 21.13], [5.86, 8.13, 21.17], [0.85, 11.98, 21.22], [4.18, 11.97, 21.21], [5.85, 10.34, 22.52], [2.51, 10.38, 22.53], [0.84, 14.2, 22.64], [4.18, 14.2, 22.64], [5.85, 12.63, 22.78], [2.51, 12.63, 22.83], [2.51, 8.18, 23.35], [5.85, 8.14, 23.47], [0.83, 10.08, 24.08], [4.18, 10.08, 24.08], [4.18, 2.56, 12.04]], "top_of_the_easiest_route_A": [[2.51, 5.13, 0.21], [5.85, 4.46, 0.3], [0.57, 6.38, 0.34], [4.44, 6.38, 0.34], [0.96, 4.14, 1.7], [4.05, 4.14, 1.7], [2.51, 0.21, 1.78], [0.84, 1.82, 1.82], [4.18, 1.82, 1.82], [5.85, 0.26, 1.91], [5.85, 4.04, 24.75], [0.84, 5.6, 24.84], [4.18, 5.6, 24.84], [2.51, 3.99, 24.88], [0.96, 0.36, 24.96], [4.05, 0.36, 24.96], [4.44, 2.61, 26.31], [0.57, 2.6, 26.31], [5.85, 0.68, 26.36], [2.51, 1.35, 26.45], [2.51, 12.69, 0.21], [5.85, 12.02, 0.3], [0.57, 13.94, 0.34], [4.44, 13.94, 0.34], [0.96, 11.7, 1.7], [4.05, 11.7, 1.7], [2.51, 7.77, 1.78], [0.84, 9.38, 1.82], [4.18, 9.38, 1.82], [5.85, 7.82, 1.91], [5.85, 11.6, 24.75], [0.84, 13.16, 24.84], [4.18, 13.16, 24.84], [2.51, 11.55, 24.88], [0.96, 7.92, 24.96], [4.05, 7.92, 24.96], [4.44, 10.16, 26.31], [0.57, 10.16, 26.31], [5.85, 8.24, 26.36], [2.51, 8.91, 26.45], [0.83, 6.3, 2.58], [4.18, 6.3, 2.58], [5.85, 4.37, 3.19], [2.51, 4.4, 3.31], [2.5, 1.3, 3.82], [5.85, 1.3, 3.88], [0.83, 2.87, 4.02], [4.18, 2.86, 4.02], [2.51, 6.61, 4.13], [5.85, 6.57, 4.14], [4.16, 0.65, 5.43], [0.83, 0.65, 5.45], [5.85, 4.37, 5.49], [2.5, 4.36, 5.54], [4.18, 5.94, 5.68], [0.83, 5.95, 5.68], [4.18, 2.86, 6.28], [0.82, 2.86, 6.28], [5.85, 0.94, 6.98], [2.5, 0.93, 7.01], [5.85, 5.4, 7.63], [2.5, 5.41, 7.64], [4.17, 6.98, 7.79], [0.82, 6.98, 7.8], [5.84, 3.14, 7.83], [2.49, 3.13, 7.85], [0.82, 4.75, 9.16], [4.16, 4.77, 9.18], [5.85, 0.93, 9.24], [2.5, 0.91, 9.28], [0.84, 2.47, 9.45], [4.12, 2.51, 9.43], [4.16, 6.96, 10.04], [0.81, 6.97, 10.09], [5.86, 5.08, 10.73], [2.45, 5.08, 10.72], [0.85, 3.51, 11.42], [5.82, 2.28, 11.13], [2.53, 1.96, 11.52], [4.11, 3.66, 11.52], [5.75, 7.21, 11.63], [2.56, 7.21, 11.63], [2.28, 4.94, 12.99], [6.09, 4.93, 12.98], [0.85, 6.78, 13.13], [4.17, 6.27, 13.11], [4.18, 2.59, 13.55], [0.85, 3.07, 13.63], [6.23, 1.22, 13.96], [2.32, 1.18, 13.68], [5.74, 3.46, 15.09], [2.62, 3.44, 15.07], [4.18, 7.36, 15.12], [2.52, 5.74, 15.17], [5.85, 5.76, 15.15], [0.86, 7.29, 15.31], [2.52, 1.26, 15.92], [5.86, 1.27, 16.06], [0.83, 3.19, 16.55], [4.17, 3.17, 16.68], [4.18, 6.26, 17.17], [0.85, 6.25, 17.27], [5.86, 4.71, 17.37], [2.51, 4.7, 17.39], [4.16, 0.95, 17.5], [0.84, 0.99, 17.48], [2.53, 6.91, 18.81], [5.85, 6.91, 18.8], [0.83, 3.2, 18.85], [4.18, 3.2, 18.9], [2.5, 1.62, 19.03], [5.86, 1.62, 19.04], [2.51, 4.71, 19.65], [5.86, 4.7, 19.64], [0.84, 6.64, 20.37], [4.2, 6.63, 20.38], [0.84, 2.18, 20.98], [4.18, 2.16, 20.99], [2.5, 0.58, 21.13], [5.86, 0.58, 21.17], [0.84, 4.44, 21.21], [4.18, 4.43, 21.22], [5.86, 2.79, 22.52], [2.51, 2.83, 22.53], [0.83, 6.65, 22.64], [4.19, 6.64, 22.64], [5.86, 5.08, 22.78], [2.51, 5.08, 22.83], [2.51, 0.62, 23.35], [5.85, 0.59, 23.47], [0.83, 2.52, 24.08], [4.18, 2.52, 24.08], [0.83, 13.86, 2.58], [4.18, 13.86, 2.58], [5.85, 11.93, 3.18], [2.51, 11.96, 3.31], [2.51, 8.86, 3.82], [5.85, 8.86, 3.88], [0.83, 10.42, 4.02], [4.18, 10.42, 4.02], [2.5, 14.17, 4.13], [5.85, 14.13, 4.13], [4.18, 8.21, 5.45], [0.85, 8.21, 5.44], [5.85, 11.92, 5.49], [2.51, 11.92, 5.53], [4.18, 13.5, 5.66], [0.83, 13.51, 5.69], [4.19, 10.41, 6.28], [0.84, 10.42, 6.28], [5.85, 8.48, 7.03], [2.51, 8.48, 7.02], [5.84, 12.94, 7.62], [2.5, 12.96, 7.63], [4.18, 14.54, 7.75], [0.83, 14.54, 7.82], [5.84, 10.68, 7.86], [2.53, 10.69, 7.85], [0.84, 12.34, 9.18], [4.18, 12.27, 9.17], [5.86, 8.48, 9.3], [2.51, 8.47, 9.29], [0.88, 10.04, 9.38], [4.18, 10.03, 9.5], [4.17, 14.47, 9.97], [0.85, 14.54, 10.13], [5.85, 12.51, 10.73], [2.52, 12.62, 10.73], [0.89, 11.12, 11.4], [5.84, 9.53, 11.52], [2.48, 9.5, 11.52], [4.14, 11.1, 11.56], [5.73, 14.56, 11.57], [2.64, 14.75, 11.63], [2.23, 12.51, 12.99], [6.11, 12.47, 13.0], [0.84, 14.43, 13.04], [4.16, 13.7, 13.16], [4.17, 9.96, 13.55], [0.85, 10.68, 13.65], [6.11, 8.72, 13.68], [2.22, 8.72, 13.69], [5.73, 10.98, 15.04], [2.65, 10.99, 15.04], [4.2, 14.9, 15.14], [2.52, 13.3, 15.17], [5.86, 13.3, 15.16], [0.85, 14.87, 15.24], [2.51, 8.83, 15.93], [5.86, 8.82, 15.92], [0.86, 10.77, 16.55], [4.19, 10.72, 16.66], [4.19, 13.82, 17.18], [0.84, 13.82, 17.22], [5.86, 12.26, 17.38], [2.51, 12.26, 17.38], [4.19, 8.52, 17.47], [0.87, 8.55, 17.52], [2.51, 14.47, 18.8], [5.84, 14.47, 18.81], [0.85, 10.76, 18.86], [4.19, 10.76, 18.89], [2.53, 9.18, 19.04], [5.86, 9.17, 19.04], [2.51, 12.27, 19.64], [5.86, 12.27, 19.65], [0.83, 14.19, 20.37], [4.18, 14.19, 20.37], [0.84, 9.73, 20.98], [4.19, 9.73, 20.99], [2.52, 8.14, 21.13], [5.86, 8.14, 21.17], [0.84, 11.99, 21.21], [4.18, 11.99, 21.22], [5.86, 10.36, 22.53], [2.51, 10.39, 22.53], [0.83, 14.2, 22.64], [4.18, 14.2, 22.64], [5.85, 12.64, 22.78], [2.51, 12.64, 22.83], [2.51, 8.18, 23.35], [5.85, 8.15, 23.47], [0.83, 10.08, 24.08], [4.18, 10.08, 24.08], [5.47, 1.18, 12.27]]}, "notes_on_the_results": {"doubts": ["For O as an interstitial, at the boundary: its lowest form also has Ni and Si of the clean cell over 0.7 Å from any site, as when the guest pushes an atom aside or takes its place.", "For O as an interstitial, in the perfect crystal: its lowest form also has Ni of the clean cell over 0.7 Å from any site, as when the guest pushes an atom aside or takes its place. Its routes don't pass that form, so its barriers assume equilibrium between the forms, and leaving it may take more."]}, "run_times": ["search for forms and paths on the learned potential PET-MAD, 2 runs (97 to 225 atoms): 2 to 11,029 s each on 16 vCPUs (AMD EPYC, Intel Xeon).", "r²SCAN relaxations of forms, paths and saddles in the DFT code, 45 runs (225 atoms): 103 to 3,952 s each on 16 vCPUs (AMD EPYC, Intel Xeon).", "search for forms and paths on the learned potential PET-MAD, 14 runs (97 to 225 atoms): 2 to 4,541 s each on 8 vCPUs (AMD EPYC, Intel Xeon).", "r²SCAN single point, with a search for lower electronic states, in the DFT code, 20 runs (224 to 225 atoms): 57 to 73 s each on one H100.", "PBEsol stresses of the perfect crystal, for its lattice, in the DFT code (8 atoms): 54 s on 16 vCPUs (AMD EPYC).", "PBEsol single point, with a search for lower electronic states, in the DFT code, 6 runs (224 to 225 atoms): 35 to 41 s each on one H100.", "RPBE stresses of the perfect crystal, for its lattice, in the DFT code (8 atoms): 49 s on 16 vCPUs (AMD EPYC).", "RPBE single point, with a search for lower electronic states, in the DFT code, 6 runs (224 to 225 atoms): 35 to 40 s each on one H100.", "r²SCAN relaxations of forms, paths and saddles in the DFT code, 5 runs (97 atoms): 227 to 414 s each on 8 vCPUs (AMD EPYC, Intel Xeon).", "r²SCAN single point, with a search for lower electronic states, in the DFT code, 6 runs (96 to 97 atoms): 501 to 871 s each on 8 vCPUs (AMD EPYC, AMD EPYC 9755).", "PBEsol single point, with a search for lower electronic states, in the DFT code, 3 runs (96 to 97 atoms): 267 to 320 s each on 8 vCPUs (AMD EPYC, AMD EPYC 9755).", "RPBE single point, with a search for lower electronic states, in the DFT code, 3 runs (96 to 97 atoms): 281 to 502 s each on 8 vCPUs (AMD EPYC, AMD EPYC 9755, Intel Xeon)."]}